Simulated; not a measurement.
{"formula": "Ga2AsSe4", "space_group": "P4/nnc", "property": "Bader charges", "method": {"name": "r²SCAN+rVV10, with Bader's analysis of the density", "program": "our DFT code", "known_error": "In our tests on over 100 crystals, our DFT code's and VASP's mean charges of an element differed by 0.01 e in the median, and by about 0.3 e at most, in perchlorates, where our DFT code's match a calculation with all the electrons."}, "notes": ["A Bader charge is not an oxidation state: in a salt it's usually smaller, and in an alloy it also counts how the atoms share the space.", "Our own script averages the atoms' charges, and gives any maximum of the density on a bond between two like atoms of a non-metal or metalloid to those atoms.", "The remaining notes are on the crystal's structure and ground state.", "The gap in r²SCAN+rVV10 is typically 20 to 30% too narrow, by our tests."], "values": {"mean_charges_e": {"Ga": 1.07, "As": 0.49, "Se": -0.66}, "mean_basin_volumes_Å3": {"Ga": 13.5, "As": 22.5, "Se": 30.7}}, "structure": {"origin_choice": 2, "cell": {"a": 7.45, "c": 12.554}, "sites": [["Ga", "4c", 0.25, 0.75, 0.75], ["Ga", "4d", 0.25, 0.75, 0], ["As", "4e", 0.25, 0.25, 0.1425], ["Se", "16k", 0.0743, 0.5757, 0.6264]], "relaxed_in": "r²SCAN+rVV10", "starting_structure": "a guess, made by putting other elements into another crystal's structure, and relaxing or resizing it with learned potentials"}, "ground_state": {"method": "r²SCAN+rVV10", "program": "our DFT code", "energy_above_hull_meV_per_atom": 43, "magnetic_order": "none"}, "run_times": {"this_property": ["Our DFT code, r²SCAN+rVV10 single point with Bader charges (28 atoms, 75 k-points): 25 s on 16 vCPUs (AMD EPYC)."]}}